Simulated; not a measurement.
{"series": "Cu at the Σ5 (210)[001] symmetric tilt boundary of bcc metals", "what_changes": "the host", "about": "These values are gathered from the members' own records, and the series may have further members that aren't given here. A pair of members is compared in the methods that have both. The methods disagree on it if two put it in opposite orders, each by more than any stated margin, and it's otherwise too close to tell if one is within that margin. Signs are counted likewise. A percentage is null where the mean size is within the margin. Agreement between methods doesn't show that they're right.", "quantities": [{"quantity": "segregation energy, in eV: the guest's lowest form at the boundary less its lowest in the bulk, so negative where it's bound", "methods_and_checks": ["r²SCAN relaxations, from a learned potential's search, with the other methods as single points on those structures, scaled to their own lattices. They're at 0 K, with one guest in a small periodic cell. In our tests on 14 cases in metals, twice the area moved the lowest segregation energy by 0.04 eV on average (6% of the mean size, and at most 0.20 eV), and the change in the work of separation by 0.05 eV on average (5% of the mean size, and at most 0.39 eV). Harder searches on other potentials found a form over 0.05 eV lower, in the bulk or at the boundary, in none of 40 random cases, and on the faces in 1 of 40. This sort missed its lab check, of segregation energies in metals. Differences between guests' enthalpies in one metal were off by 0.43 eV, or 139% of their measured size. The median of three of our higher-energy boundaries stood for a polycrystal. Ours is the lowest site's energy at 0 K, while a measurement is made hot, and averages over many sites."], "members": [{"member": "Mo", "r²SCAN": -1.05, "PBEsol": -0.99, "RPBE": -0.9}, {"member": "W", "r²SCAN": -1.68, "PBEsol": -1.57, "RPBE": -1.46}], "agreement": {"margin": 0.05, "all methods": {"on_each_member's_sign": {"agree": 2, "disagree": 0}, "on_each_pair's_order": {"agree": 1, "disagree": 0}}, "PBEsol against r²SCAN": {"on_each_member's_sign": {"agree": 2, "disagree": 0}, "on_each_pair's_order": {"agree": 1, "disagree": 0}, "mean_difference": 0.085, "mean_absolute_difference_as_percent_of_the_mean_size": 6.2, "mean_absolute_difference_in_changes_between_members_as_percent_of_their_mean_size": 7.9}, "RPBE against r²SCAN": {"on_each_member's_sign": {"agree": 2, "disagree": 0}, "on_each_pair's_order": {"agree": 1, "disagree": 0}, "mean_difference": 0.185, "mean_absolute_difference_as_percent_of_the_mean_size": 13.6, "mean_absolute_difference_in_changes_between_members_as_percent_of_their_mean_size": 11.1}}}, {"quantity": "change in the ideal work of separation, in eV for each guest, when the boundary is parted into two free faces, with the guest in its lowest form on or just under either face", "methods_and_checks": ["r²SCAN relaxations, from a learned potential's search, with the other methods as single points on those structures, scaled to their own lattices. They're at 0 K, with one guest in a small periodic cell. In our tests on 14 cases in metals, twice the area moved the lowest segregation energy by 0.04 eV on average (6% of the mean size, and at most 0.20 eV), and the change in the work of separation by 0.05 eV on average (5% of the mean size, and at most 0.39 eV). Harder searches on other potentials found a form over 0.05 eV lower, in the bulk or at the boundary, in none of 40 random cases, and on the faces in 1 of 40. This sort passed its lab check, of the sign of a guest's effect on cohesion in metals. Most of those measurements are loose, and the size of the change is unchecked."], "members": [{"member": "Mo", "r²SCAN": -0.71, "PBEsol": -0.74, "RPBE": -0.82}, {"member": "W", "r²SCAN": -0.77, "PBEsol": -0.8, "RPBE": -0.88}], "agreement": {"margin": 0.05, "all methods": {"on_each_member's_sign": {"agree": 2, "disagree": 0}, "on_each_pair's_order": {"agree": 1, "disagree": 0}}, "PBEsol against r²SCAN": {"on_each_member's_sign": {"agree": 2, "disagree": 0}, "on_each_pair's_order": {"agree": 1, "disagree": 0}, "mean_difference": -0.03, "mean_absolute_difference_as_percent_of_the_mean_size": 4.1, "mean_absolute_difference_in_changes_between_members_as_percent_of_their_mean_size": 0.0}, "RPBE against r²SCAN": {"on_each_member's_sign": {"agree": 2, "disagree": 0}, "on_each_pair's_order": {"agree": 1, "disagree": 0}, "mean_difference": -0.11, "mean_absolute_difference_as_percent_of_the_mean_size": 14.9, "mean_absolute_difference_in_changes_between_members_as_percent_of_their_mean_size": 0.0}}}]}